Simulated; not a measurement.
{"material": "P4₂/mnm NiF₂(100) on F-43m BN(110)", "family": "junctions of semiconductors and insulators", "design": {"substrate": "BN F-43m", "film": "NiF2", "fit": 1}, "method": "One abrupt interface between two stoichiometric slabs in vacuum, at 0 K, with the film strained to the substrate. Indices are on the axes of each space group's standard setting. Each crystal was relaxed beforehand in r²SCAN+rVV10 in VASP. The learned potential PET-MAD ranked its faces and endings, and with D3 chose the arrangement, and but for magnetic metals and some other magnets set the film's thinning and inner displacements and each slab's far face, which DFT holds as they are. r²SCAN+rVV10 in our DFT code (PAW, 480 eV, dipole correction) relaxed up to 6 Å on each side of the interface, and the same atoms of each slab alone, for up to three pairs of endings. The values are those of the pair with the highest work of separation less the cost of its two cuts, which is the potential's less what the bare slabs gain in DFT. Band edges are those of the unstrained bulk crystals in HSE06, plus any spin–orbit shift from r²SCAN in VASP, lined up by the atoms' potentials in each slab's middle, and followed to the interface along any field there.", "check_against_measurements": {"summary": "The valence offsets were compared with published measurements on 103 pairs, whatever face was measured, and the conduction offsets on 40, many of them derived from measured gaps. They were 0.91 and 0.93 eV off (root mean square). Half of the valence offsets were within 0.38 eV, but 19 missed by over 1 eV, and the worst by 3.9 eV. Sorted afterwards, those with a face that is said to be made neutral by a partly filled plane, or with a warning of a field, did no better than predicting no change, and those with a gap of over 6 eV were about 1.2 eV off. The work and the dipole are unchecked. About a fifth of the library was added after this comparison: most of its magnets, ordered alloys and semimetals, every crystal of over 24 atoms, and those with Pr, Nd or a noble gas.", "properties": {"valence offset": {"bar": "missed, with a mean error in a change of 0.92 eV, against a bar of 0.35 and 1.76 for predicting no change", "least_change_taken_as_resolved": "0.95 eV"}, "conduction offset": {"bar": "missed, with a mean error in a change of 0.70 eV, against a bar of 0.35 and 1.42 for predicting no change", "least_change_taken_as_resolved": "0.95 eV"}}}, "known_limit": "Our DFT code often warns that a k-mesh, which is shifted off Γ, lacks the crystal's symmetry. For 107 bulk crystals with that warning, the HSE06 gaps were within 0.1 eV of VASP's. Its effect on the slabs is untested.", "warnings": ["HSE06 can miss a magnet's gap by over 1 eV. It makes those of iron(III)'s and chromium(III)'s oxides too wide, and those of manganese(II)'s compounds too narrow.", "Nothing tests how far the two crystals would react in time, or whether this interface could be grown. Other faces, endings or oxygen contents can give very different values."], "caution": "Some of these results are doubtful; see the notes after them.", "substrate": {"formula": "BN", "space_group": "F-43m", "lattice_lengths_A": [3.611, 3.611, 3.611], "face": "(110)", "cells_in_the_ending": 1, "outer_planes_before_relaxing": "BN, BN at 1.3 Å, BN at 2.6 Å", "on_the_relaxed_bare_face": "each element's outermost atom lies at a depth of 0.0 Å for N and 0.2 Å for B", "hse06_gap_eV": 5.79, "r2scan_rvv10_gap_without_spin_orbit_coupling_eV": 4.96, "spin_orbit_coupling_included": false, "bare_ionisation_energy_eV": 7.97, "bare_electron_affinity_eV": 2.18}, "film": {"formula": "NiF2", "space_group": "P4_2/mnm", "lattice_lengths_A": [4.618, 4.618, 3.058], "face": "(100)", "cells_in_the_ending": 1, "outer_planes_before_relaxing": "F, Ni at 0.9 Å, F at 1.8 Å, F at 2.3 Å", "on_the_relaxed_bare_face": "each element's outermost atom lies at a depth of 0.0 Å for F and 0.9 Å for Ni", "space_group_note": "The group is that without the spins. The cell was relaxed in a magnetic order of lower symmetry.", "note": "The lattice lengths are the unstrained crystal's, and the bare levels the strained film's.", "hse06_gap_eV": 5.99, "r2scan_rvv10_gap_without_spin_orbit_coupling_eV": 3.04, "spin_orbit_coupling_included": false, "bare_ionisation_energy_eV": 9.27, "bare_electron_affinity_eV": 3.28}, "fit": "2 cells of NiF₂(100) on 3 of BN(110), with [010] along [1-1-2], in 27.7 Å² and 114 atoms; the film is strained by +2.3% and −4.2% in the plane and +1.8% along its normal", "values": {"valence_offset_eV": -1.68, "conduction_offset_eV": -1.48, "work_of_separation_J_per_m2": 1.05, "shortest_distance_across_A": 1.46, "interface_dipole_eV": -0.37, "alignment": "staggered (type II), with the lower conduction edge in NiF₂ and the higher valence edge in BN"}, "standard_errors": {}, "definitions": {"valence_offset_eV": "The film's valence edge less the substrate's.", "conduction_offset_eV": "The film's conduction edge less the substrate's.", "work_of_separation_J_per_m2": "The energy to part the interface into two relaxed slabs, with the film still strained.", "shortest_distance_across_A": "The shortest distance between an atom of the substrate and one of the film.", "interface_dipole_eV": "How far joining raises the film's levels against the substrate's, from where a common vacuum level puts them."}, "search": ["the learned potential PET-MAD, with D3's dispersion, relaxed 32 placings, and has a work of separation of 0.80 J/m² for this one", "BN ends, before relaxing and in one cell of its face, in BN, BN at 1.3 Å, BN at 2.6 Å", "NiF₂ ends, before relaxing and in one cell of its face, in F, Ni at 0.9 Å, F at 1.8 Å, F at 2.3 Å", "the potential has no spin, and was given Mg in place of Ni"], "other_endings": [], "bonding": "shortest distance across 1.46 Å (F–B, the film's atom first); contacts within 1.17 times their covalent radii and 0.7 Å of both atoms' shortest: F–B 7.2 per nm² at 1.46–1.57 Å, Ni–N 7.2 per nm² at 2.13–2.21 Å", "magnetism": ["bulk NiF₂ is antiferromagnetic, with 1.7 µB on Ni, which came lowest from 7 collinear starts in VASP's r²SCAN before it was relaxed, by 14 meV for each magnetic atom; longer and non-collinear orders weren't tried, and the real crystal's may differ", "in our DFT code's spheres, which differ from VASP's, its magnetic atoms nearest the interface have 1.6 to 1.7 µB on Ni, against 1.7 µB on Ni at the bare face; inside the slab they have 1.7 µB on Ni", "NiF₂'s cells are counted as magnetic ones, and its slab's moments needn't cancel", "with spins started as in the bulk, the joined cell has 0.0 µB, and its parts 0.0"], "moments_of_the_structures_atoms_bohr_magnetons": [0.0, 0.0, 0.0, 0.0, 0.0, 0.0, 0.0, 0.0, -0.0, 0.0, 0.0, 0.0, 0.0, 0.0, 0.0, 0.0, 0.0, 0.0, 0.0, 0.0, -0.0, 0.02, -0.0, 0.0, 0.0, 0.0, 0.0, 0.0, 0.0, 0.0, 0.0, 0.0, 0.0, 0.0, -0.0, 0.0, 0.0, 0.0, -0.0, 0.0, -0.0, 0.0, -0.0, 0.05, 0.0, 0.0, 0.0, 0.0, 0.0, 0.0, 0.0, 0.0, 0.0, 0.0, 0.0, 0.0, 0.0, 0.0, 0.0, 0.0, -0.0, 0.0, 0.0, 0.0, -0.0, 0.05, -0.09, -1.67, -0.02, 0.02, 1.69, 0.03, -0.04, -1.7, -0.03, 0.03, 1.7, 0.03, -0.03, -1.7, -0.03, 0.03, 1.7, 0.03, -0.04, -1.7, -0.02, 0.03, 1.6, 0.03, -0.09, -1.67, -0.02, 0.02, 1.69, 0.03, -0.04, -1.7, -0.03, 0.03, 1.7, 0.03, -0.03, -1.7, -0.03, 0.03, 1.7, 0.04, -0.04, -1.69, -0.04, 0.01, 1.66, 0.07], "structure": {"cell_A": [[2.553, 3.611, 0.0], [-5.106, 3.611, 0.0], [0.0, 0.0, 46.08]], "symbols": "B N B N B N B N B N B N B N B N B N B N B N B N B N B N B N B N B N B N B N B N B N B N B N B N B N B N B N B N B N B N B N B N B N F Ni F F Ni F F Ni F F Ni F F Ni F F Ni F F Ni F F Ni F F Ni F F Ni F F Ni F F Ni F F Ni F F Ni F F Ni F F Ni F", "substrate_atoms": 66, "positions_from_the_learned_potential_A": [[-2.55, 7.03, 7.14], [-3.83, 2.76, 6.92], [-1.28, 5.41, 8.15], [-2.55, 4.53, 8.16], [-2.55, 3.61, 9.49], [-1.28, 6.32, 9.47], [-1.28, 5.42, 10.74], [-2.55, 4.51, 10.74], [-2.55, 7.22, 12.02], [-1.28, 6.32, 12.02], [-1.28, 5.42, 13.29], [-2.55, 4.51, 13.29], [-2.55, 3.61, 14.57], [-3.83, 2.71, 14.57], [-1.28, 5.42, 15.84], [-2.55, 4.51, 15.84], [-2.55, 3.61, 17.1], [-3.83, 2.71, 17.1], [-1.27, 5.41, 18.41], [-2.54, 4.52, 18.36], [-2.55, 3.53, 19.53], [-3.83, 2.78, 19.62], [-0.0, 3.42, 7.14], [1.28, 2.76, 6.92], [-3.83, 5.41, 8.15], [-0.0, 0.92, 8.16], [-2.55, 7.22, 9.49], [1.28, 2.71, 9.47], [-3.83, 5.42, 10.74], [0.0, 0.9, 10.74], [0.0, 3.61, 12.02], [1.28, 2.71, 12.02], [-3.83, 5.42, 13.29], [0.0, 0.9, 13.29], [-5.11, 3.61, 14.57], [1.28, 2.71, 14.57], [-3.83, 5.42, 15.84], [0.0, 0.9, 15.84], [-2.55, 7.21, 17.09], [1.27, 2.7, 17.12], [-3.83, 5.39, 18.41], [-0.01, 0.91, 18.41], [-2.55, 7.0, 19.41], [1.28, 2.7, 19.68], [-2.55, 3.42, 7.14], [-1.28, 2.76, 6.92], [-1.28, 1.8, 8.15], [-0.0, 4.53, 8.16], [0.0, 3.61, 9.49], [-1.28, 2.71, 9.47], [-1.28, 1.81, 10.74], [0.0, 4.51, 10.74], [-2.55, 3.61, 12.02], [-1.28, 2.71, 12.02], [-1.28, 1.81, 13.29], [0.0, 4.51, 13.29], [0.0, 3.61, 14.57], [-1.28, 2.71, 14.57], [-1.28, 1.81, 15.84], [0.0, 4.51, 15.84], [-0.0, 3.61, 17.12], [-1.28, 2.71, 17.12], [-1.29, 1.81, 18.44], [0.0, 4.52, 18.42], [0.0, 3.54, 19.64], [-1.28, 2.72, 19.65], [-4.86, 3.87, 39.16], [1.16, 4.26, 38.22], [-3.28, 6.1, 37.38], [-0.7, 1.63, 36.7], [-3.98, 5.11, 35.85], [0.38, 3.15, 34.99], [-4.73, 4.05, 34.39], [1.13, 4.21, 33.53], [-3.22, 6.2, 32.62], [-0.66, 1.68, 32.08], [-3.98, 5.12, 31.18], [0.36, 3.13, 30.27], [-4.74, 4.03, 29.73], [1.13, 4.21, 28.83], [-3.22, 6.2, 27.92], [-0.66, 1.68, 27.38], [-3.98, 5.12, 26.48], [0.38, 3.13, 25.56], [-4.75, 4.05, 25.01], [1.14, 4.22, 24.14], [-3.21, 6.24, 23.15], [-0.56, 1.65, 22.56], [-3.91, 5.26, 21.67], [0.03, 4.21, 20.97], [-2.31, 2.06, 39.16], [-1.39, 6.07, 38.22], [-0.73, 4.3, 37.38], [-3.25, 3.44, 36.7], [-1.43, 3.31, 35.85], [-2.18, 4.96, 34.99], [-2.18, 2.25, 34.39], [-1.43, 6.02, 33.53], [-0.66, 4.39, 32.62], [-3.22, 3.49, 32.08], [-1.43, 3.31, 31.18], [-2.19, 4.94, 30.27], [-2.19, 2.23, 29.73], [-1.43, 6.02, 28.83], [-0.66, 4.39, 27.92], [-3.22, 3.49, 27.38], [-1.43, 3.31, 26.48], [-2.2, 4.94, 25.58], [-2.15, 2.26, 24.98], [-1.44, 6.02, 24.17], [-0.71, 4.34, 23.33], [-3.27, 3.48, 22.75], [-1.49, 3.2, 21.9], [-2.47, 4.42, 20.78]], "relaxed_positions_A": [[-2.55, 7.03, 7.14], [-3.83, 2.76, 6.92], [-1.28, 5.41, 8.15], [-2.55, 4.53, 8.16], [-2.55, 3.61, 9.49], [-1.28, 6.32, 9.47], [-1.28, 5.42, 10.74], [-2.55, 4.51, 10.74], [-2.55, 7.22, 12.02], [-1.28, 6.32, 12.02], [-1.28, 5.42, 13.29], [-2.55, 4.51, 13.29], [-2.55, 3.61, 14.57], [-3.83, 2.71, 14.57], [-1.28, 5.42, 15.84], [-2.55, 4.51, 15.84], [-2.54, 3.61, 17.1], [-3.82, 2.71, 17.11], [-1.26, 5.41, 18.42], [-2.53, 4.53, 18.37], [-2.54, 3.55, 19.53], [-3.82, 2.8, 19.63], [-0.0, 3.42, 7.14], [1.28, 2.76, 6.92], [-3.83, 5.41, 8.15], [-0.0, 0.92, 8.16], [-2.55, 7.22, 9.49], [1.28, 2.71, 9.47], [-3.83, 5.42, 10.74], [0.0, 0.9, 10.74], [0.0, 3.61, 12.02], [1.28, 2.71, 12.02], [-3.83, 5.42, 13.29], [0.0, 0.9, 13.29], [-5.11, 3.61, 14.57], [1.28, 2.71, 14.57], [-3.83, 5.42, 15.84], [0.0, 0.9, 15.84], [-2.55, 7.21, 17.1], [1.27, 2.7, 17.12], [-3.82, 5.39, 18.41], [-0.01, 0.91, 18.42], [-2.53, 7.01, 19.43], [1.29, 2.69, 19.7], [-2.55, 3.42, 7.14], [-1.28, 2.76, 6.92], [-1.28, 1.8, 8.15], [-0.0, 4.53, 8.16], [0.0, 3.61, 9.49], [-1.28, 2.71, 9.47], [-1.28, 1.81, 10.74], [0.0, 4.51, 10.74], [-2.55, 3.61, 12.02], [-1.28, 2.71, 12.02], [-1.28, 1.81, 13.29], [0.0, 4.51, 13.29], [0.0, 3.61, 14.57], [-1.28, 2.71, 14.57], [-1.28, 1.81, 15.84], [0.0, 4.51, 15.84], [-0.0, 3.61, 17.13], [-1.27, 2.7, 17.13], [-1.28, 1.8, 18.45], [0.01, 4.52, 18.43], [0.02, 3.55, 19.65], [-1.27, 2.74, 19.66], [-4.93, 3.68, 39.08], [1.09, 4.08, 38.14], [-3.35, 5.92, 37.31], [-0.77, 1.45, 36.63], [-4.06, 4.93, 35.78], [0.3, 2.97, 34.92], [-4.81, 3.87, 34.32], [1.05, 4.03, 33.45], [-3.29, 6.01, 32.55], [-0.74, 1.5, 32.01], [-4.06, 4.93, 31.1], [0.29, 2.95, 30.2], [-4.82, 3.85, 29.66], [1.05, 4.03, 28.75], [-3.29, 6.01, 27.85], [-0.74, 1.5, 27.31], [-4.06, 4.93, 26.4], [0.31, 2.96, 25.53], [-4.81, 3.88, 24.91], [1.06, 4.03, 24.04], [-3.3, 6.04, 23.07], [-0.59, 1.46, 22.53], [-4.0, 5.06, 21.52], [0.06, 4.22, 20.95], [-2.38, 1.88, 39.08], [-1.46, 5.88, 38.14], [-0.8, 4.12, 37.31], [-3.32, 3.25, 36.63], [-1.5, 3.12, 35.78], [-2.25, 4.77, 34.92], [-2.25, 2.06, 34.32], [-1.5, 5.84, 33.45], [-0.74, 4.21, 32.55], [-3.29, 3.31, 32.01], [-1.5, 3.13, 31.1], [-2.26, 4.76, 30.2], [-2.26, 2.05, 29.66], [-1.5, 5.84, 28.75], [-0.74, 4.21, 27.85], [-3.29, 3.31, 27.31], [-1.5, 3.13, 26.4], [-2.26, 4.79, 25.55], [-2.24, 2.06, 24.92], [-1.51, 5.82, 24.06], [-0.82, 4.09, 23.34], [-3.33, 3.22, 22.59], [-1.45, 3.03, 21.76], [-2.38, 4.47, 20.79]], "largest_force_eV_per_A": 0.149}, "notes_on_the_results": {"warnings": ["The joined cell has rearranged, moving an atom of F in NiF₂ by 1.3 Å, and another search could end elsewhere.", "The crystals have begun to react or mix, and the values include that. These atoms have lost at least half of their shortest bonds to their own crystal, and are bonded to the other: 1 F of NiF₂ (from Ni to B)."]}, "run_times": ["structure search with the learned potential PET-MAD and D3 (114 atoms): 341 s on 16 vCPUs (AMD EPYC).", "r²SCAN+rVV10 potentials and edges of a bulk crystal in our DFT code, 2 runs (2 to 6 atoms): 5 to 6 s each on 16 vCPUs (AMD EPYC).", "HSE06 band edges of a bulk crystal in our DFT code, 2 runs (2 to 6 atoms): 6 to 16 s each on 16 vCPUs (AMD EPYC, Intel Xeon).", "r²SCAN+rVV10 relaxation of a slab in our DFT code, 4 runs (48 to 114 atoms): 69 to 1,575 s each on 16 vCPUs (AMD EPYC, Intel Xeon).", "r²SCAN+rVV10 single point of a slab in our DFT code, 3 runs (48 to 114 atoms): 21 to 416 s each on 16 vCPUs (AMD EPYC, Intel Xeon)."]}